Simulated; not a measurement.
{"series": "Ordered monolayers: R = octyl; bare rutile TiO₂(110); 5.23 molecules per nm²", "what_changes": "the head", "about": "These values are gathered from the members' own records, and the series may have further members that aren't given here. A pair of members is compared in the methods that have both. The methods disagree on it if two put it in opposite orders, each by more than any stated margin, and it's otherwise too close to tell if one is within that margin. Signs are counted likewise. A percentage is null where the mean size is within the margin. Agreement between methods doesn't show that they're right.", "quantities": [{"quantity": "the energy of the equation, per molecule, in eV", "methods_and_checks": ["Plane-wave PAW DFT in VASP 6.6.1, at 0 K with no vibrations. rev-vdW-DF2 relaxed the structures, and r²SCAN+rVV10, optB88-vdW and BEEF-vdW are single points on those. These calculations missed our marks against measured monolayers, as their changes of work function are off by 69 to 87%, mostly too negative, and their energies are unchecked. A second, harder search of 55 random layers found a packing over 0.1 eV lower for 3 of them, by up to 0.3 eV (16%). It moved their changes of work function, which depend strongly on the packing, by about 0.14 eV (12%) on average, and by up to 1.6 eV."], "members": [{"member": "R–COOH → RCOO* + H*", "note": "Not every molecule has a bond to the face, going by distances. Protons moved as it relaxed. In each cell the molecules have given 1 to the face, where by the equation they give 2. The values are of the relaxed structure.", "rev-vdW-DF2": -1.93, "r²SCAN+rVV10": -2.06, "optB88-vdW": -2.32, "BEEF-vdW": -1.43}, {"member": "R–OH → RO* + H*", "note": "Not every molecule has a bond to the face, going by distances. Protons moved as it relaxed. In each cell the molecules have given 1 to the face, where by the equation they give 2. The values are of the relaxed structure.", "rev-vdW-DF2": -1.49, "r²SCAN+rVV10": -1.58, "optB88-vdW": -1.85, "BEEF-vdW": -1.1}, {"member": "R–PO(OH)₂ → RPO₃H* + H*", "note": "Not every molecule has a bond to the face, going by distances. Protons moved as it relaxed. In each cell the molecules have given 1 to the face, where by the equation they give 2. The values are of the relaxed structure.", "rev-vdW-DF2": -2.44, "r²SCAN+rVV10": -2.67, "optB88-vdW": -2.87, "BEEF-vdW": -1.7}, {"member": "R–SH → RS* + H*", "note": "Not every molecule has a bond to the face, going by distances. Protons moved as it relaxed. In each cell the molecules have given 1 to the face, where by the equation they give 2. The values are of the relaxed structure.", "rev-vdW-DF2": -1.21, "r²SCAN+rVV10": -1.27, "optB88-vdW": -1.55, "BEEF-vdW": -0.77}, {"member": "R–SO₃H → RSO₃* + H*", "note": "Not every molecule has a bond to the face, going by distances. Protons moved as it relaxed. In each cell the molecules have given 1 to the face, where by the equation they give 2. The values are of the relaxed structure.", "rev-vdW-DF2": -2.07, "r²SCAN+rVV10": -2.26, "optB88-vdW": -2.5, "BEEF-vdW": -1.59}], "agreement": {"margin": 0.1, "all methods": {"on_each_member's_sign": {"agree": 5, "disagree": 0}, "on_each_pair's_order": {"agree": 10, "disagree": 0}}, "r²SCAN+rVV10 against rev-vdW-DF2": {"on_each_member's_sign": {"agree": 5, "disagree": 0}, "on_each_pair's_order": {"agree": 10, "disagree": 0}, "mean_difference": -0.14, "mean_absolute_difference_as_percent_of_the_mean_size": 7.7, "mean_absolute_difference_in_changes_between_members_as_percent_of_their_mean_size": 14.5}, "optB88-vdW against rev-vdW-DF2": {"on_each_member's_sign": {"agree": 5, "disagree": 0}, "on_each_pair's_order": {"agree": 10, "disagree": 0}, "mean_difference": -0.39, "mean_absolute_difference_as_percent_of_the_mean_size": 21.3, "mean_absolute_difference_in_changes_between_members_as_percent_of_their_mean_size": 8.2}, "BEEF-vdW against rev-vdW-DF2": {"on_each_member's_sign": {"agree": 5, "disagree": 0}, "on_each_pair's_order": {"agree": 10, "disagree": 0}, "mean_difference": 0.51, "mean_absolute_difference_as_percent_of_the_mean_size": 27.9, "mean_absolute_difference_in_changes_between_members_as_percent_of_their_mean_size": 25.0}}}, {"quantity": "the change of work function, in eV", "methods_and_checks": ["Plane-wave PAW DFT in VASP 6.6.1, at 0 K with no vibrations. rev-vdW-DF2 relaxed the structures, and r²SCAN+rVV10, optB88-vdW and BEEF-vdW are single points on those. These calculations missed our marks against measured monolayers, as their changes of work function are off by 69 to 87%, mostly too negative, and their energies are unchecked. A second, harder search of 55 random layers found a packing over 0.1 eV lower for 3 of them, by up to 0.3 eV (16%). It moved their changes of work function, which depend strongly on the packing, by about 0.14 eV (12%) on average, and by up to 1.6 eV."], "members": [{"member": "R–COOH → RCOO* + H*", "note": "Not every molecule has a bond to the face, going by distances. Protons moved as it relaxed. In each cell the molecules have given 1 to the face, where by the equation they give 2. The values are of the relaxed structure.", "rev-vdW-DF2": -2.0, "r²SCAN+rVV10": -2.04, "optB88-vdW": -1.99, "BEEF-vdW": -1.92}, {"member": "R–OH → RO* + H*", "note": "Not every molecule has a bond to the face, going by distances. Protons moved as it relaxed. In each cell the molecules have given 1 to the face, where by the equation they give 2. The values are of the relaxed structure.", "rev-vdW-DF2": -1.63, "r²SCAN+rVV10": -1.61, "optB88-vdW": -1.63, "BEEF-vdW": -1.57}, {"member": "R–PO(OH)₂ → RPO₃H* + H*", "note": "Not every molecule has a bond to the face, going by distances. Protons moved as it relaxed. In each cell the molecules have given 1 to the face, where by the equation they give 2. The values are of the relaxed structure.", "rev-vdW-DF2": -1.15, "r²SCAN+rVV10": -1.13, "optB88-vdW": -1.15, "BEEF-vdW": -1.08}, {"member": "R–SH → RS* + H*", "note": "Not every molecule has a bond to the face, going by distances. Protons moved as it relaxed. In each cell the molecules have given 1 to the face, where by the equation they give 2. The values are of the relaxed structure.", "rev-vdW-DF2": -1.62, "r²SCAN+rVV10": -1.6, "optB88-vdW": -1.63, "BEEF-vdW": -1.55}, {"member": "R–SO₃H → RSO₃* + H*", "note": "Not every molecule has a bond to the face, going by distances. Protons moved as it relaxed. In each cell the molecules have given 1 to the face, where by the equation they give 2. The values are of the relaxed structure.", "rev-vdW-DF2": -0.95, "r²SCAN+rVV10": -0.94, "optB88-vdW": -0.95, "BEEF-vdW": -0.86}], "agreement": {"margin": 0.3, "all methods": {"on_each_member's_sign": {"agree": 5, "disagree": 0}, "on_each_pair's_order": {"agree": 8, "disagree": 0, "too_close_to_tell": 2}}, "r²SCAN+rVV10 against rev-vdW-DF2": {"on_each_member's_sign": {"agree": 5, "disagree": 0}, "on_each_pair's_order": {"agree": 8, "disagree": 0, "too_close_to_tell": 2}, "mean_difference": 0.006, "mean_absolute_difference_as_percent_of_the_mean_size": 1.5, "mean_absolute_difference_in_changes_between_members_as_percent_of_their_mean_size": 5.0}, "optB88-vdW against rev-vdW-DF2": {"on_each_member's_sign": {"agree": 5, "disagree": 0}, "on_each_pair's_order": {"agree": 8, "disagree": 0, "too_close_to_tell": 2}, "mean_difference": 0.0, "mean_absolute_difference_as_percent_of_the_mean_size": 0.3, "mean_absolute_difference_in_changes_between_members_as_percent_of_their_mean_size": 1.6}, "BEEF-vdW against rev-vdW-DF2": {"on_each_member's_sign": {"agree": 5, "disagree": 0}, "on_each_pair's_order": {"agree": 8, "disagree": 0, "too_close_to_tell": 2}, "mean_difference": 0.074, "mean_absolute_difference_as_percent_of_the_mean_size": 5.0, "mean_absolute_difference_in_changes_between_members_as_percent_of_their_mean_size": 2.7}}}]}